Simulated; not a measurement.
{"title": "The binding of Si–O pairs in RuAl", "host": {"structure": "CsCl type", "space_group": "Pm-3m (221)", "sites_in_the_supercell": 108, "its_shortest_side_Å": 12.7}, "method": "Plane-wave PAW DFT in VASP 6.6.1, at 0 K and with no zero-point energy, in one periodic supercell of the ideal crystal. The learned potential PET-MAD proposed starts, and r²SCAN relaxed them. PBEsol and RPBE are single points on those structures, scaled to each one's own volume, and might themselves prefer others. All three share r²SCAN's corrections for a denser k-mesh and for elastic images. Relaxations were at a fixed lattice, at 420 eV on a 2×2×2 Γ-centred mesh. The pairs' began shaken, and any symmetry that they nearly ended with was then made exact. The guests' values are from final single points at 500 eV, on a 4×4×4 Γ-centred mesh, with Gaussian smearing of 0.2 eV extrapolated to none. The denser mesh is 5×5×5 Γ-centred, with r²SCAN's density held, so VASP warns of its stress and forces, which aren't used. The potential relaxed 34 placings of the pair, and r²SCAN 3 of those: the nearest few, and the potential's lowest. So a lower form, or a bound one further apart, can have been missed. Sites are compared without the correction for images, in the limit where the host is rich in Ru, and another composition can favour another site. No run with a guest had spin.", "definitions": "A binding energy is the total energy of the two lone guests' cells, less that of the pair's cell and the perfect one, so it's positive where they attract. It's corrected for each cell's elastic energy with its periodic images, by point dipoles in an anisotropic continuum, from r²SCAN's stresses and stiffness in all three methods. Each guest is on the site that r²SCAN found lowest for it alone, of those listed as tried, and may shift in a pair. Only the lowest place of each sort is given, and another, such as a second kind of void, can lie within 0.03 eV. The host lacks only the atoms that the guests replace. No further vacancy, antisite or third guest takes part, and nothing precipitates, though any of those may lie far lower. Spins are collinear, with no spin–orbit coupling. A relaxation volume is that by which the free crystal would swell, and a moment is that in the atom's own sphere. A guest's neighbours are the host's atoms up to 0.35 Å beyond its nearest. A lone guest's offset of under 0.1 Å from its site may only be left from a shaken start.", "lab_check": "Pairs in compounds haven't been checked against measurements.", "known_errors": "The cell's size is probably the largest error. Going from 108 to 256 atoms moved r²SCAN's binding energy of the closest pair by 0.004 eV (2%) for Al–Al in Cu and 0.005 (10%) for Cu–Cu in Al, but by 0.08 (48%) for Ti–O in Al, whose greatest fell by 0.06 (60%). So one of under about 0.1 eV may be the cell's, even where the methods agree. Relaxing at the coarser settings can leave 0.02 eV, which is 20% of a weak binding of 0.1 eV. In five cases, denser meshes moved r²SCAN's by up to 0.024 eV (at most 14% of a case's largest), and the other two methods', with the shared correction, by up to 0.04 (at most 42%). In two, a higher cutoff with harder datasets moved them by up to 0.008 eV (5%). Those tests moved a lone guest's relaxation volume by up to 1.3 Å³ (20%). A harder search with the same potential, from another seed, found no lower pair in 6 of 6 cases. All these tests were in Al or Cu, but for one of the self-consistent mesh in Mo. Halving the smearing moves a binding energy by 0.005 eV on average (5% of a weak one), and by up to 0.025. No second code has repeated these values.", "host's_volume_per_atom_Å³": {"r²SCAN": 13.27, "PBEsol": 13.19, "RPBE": 13.78}, "lone_guests_in_r²SCAN": {"Si": {"site": "in place of Al", "other_sites_tried_eV_above_it": {"in place of Ru": 2.47}, "neighbours_Å": "8 Ru at 2.53", "off_its_site_Å": 0.0, "Bader_charge": 0.59, "relaxation_volume_Å³": -2.3, "principal_elastic_dipoles_eV": [-3.2, -3.2, -3.2]}, "O": {"site": "between the sites", "other_sites_tried_eV_above_it": {"off-centre in a vacancy of Al": 2.0, "off-centre in a vacancy of Ru": 1.06}, "neighbours_Å": "2 Al at 1.81, 4 Ru at 2.16", "Bader_charge": -1.42, "relaxation_volume_Å³": 7.8, "principal_elastic_dipoles_eV": [9.2, 9.2, 14.2]}}, "pairs": [{"distance_Å": 1.74, "binding_energy_eV": {"r²SCAN": -0.395, "PBEsol": -0.353, "RPBE": -0.317}, "of_which_the_corrections_eV": {"for_images": -0.01, "to_the_densest_mesh": -0.008}, "r²SCAN": {"shared_neighbours": 0, "change_in_relaxation_volume_Å³": 0.8, "host's_largest_move_Å": 0.22, "Si": {"neighbours_Å": "4 Ru at 2.34, 1 Al at 2.61", "off_its_site_Å": 0.47, "Bader_charge": 1.35}, "O": {"neighbours_Å": "1 Al at 1.93, 4 Ru at 2.16", "Bader_charge": -1.45}}}, {"distance_Å": 3.36, "binding_energy_eV": {"r²SCAN": -0.066, "PBEsol": -0.069, "RPBE": -0.059}, "of_which_the_corrections_eV": {"for_images": -0.01, "to_the_densest_mesh": -0.007}, "r²SCAN": {"shared_neighbours": 0, "change_in_relaxation_volume_Å³": 0.1, "host's_largest_move_Å": 0.32, "Si": {"neighbours_Å": "2 Ru at 2.50, 2 Ru at 2.52, 2 Ru at 2.54, 2 Ru at 2.58", "off_its_site_Å": 0.07, "Bader_charge": 0.58}, "O": {"neighbours_Å": "1 Al at 1.80, 1 Al at 1.81", "Bader_charge": -1.42}}}, {"distance_Å": 4.46, "binding_energy_eV": {"r²SCAN": 0.001, "PBEsol": 0.001, "RPBE": 0.006}, "of_which_the_corrections_eV": {"for_images": -0.01, "to_the_densest_mesh": -0.009}, "r²SCAN": {"shared_neighbours": 0, "change_in_relaxation_volume_Å³": 0.0, "host's_largest_move_Å": 0.32, "Si": {"neighbours_Å": "2 Ru at 2.51, 1 Ru at 2.52, 5 Ru at 2.53", "off_its_site_Å": 0.02, "Bader_charge": 0.63}, "O": {"neighbours_Å": "2 Al at 1.81, 2 Ru at 2.16", "Bader_charge": -1.42}}}], "greatest_binding_energy_of_these_eV": {"r²SCAN": 0.001, "PBEsol": 0.001, "RPBE": 0.006}, "the_methods'_agreement": {"the_closest_form": "repels in r²SCAN, PBEsol and RPBE", "each_method's_lowest_form": "is within 0.02 eV of no binding in r²SCAN, PBEsol and RPBE", "methods_that_prefer_another_form_than_r²SCAN's_by_over_0.02_eV": "none"}, "atoms_near_r²SCAN's_lowest_pair_Å": "Si 0.00 0.00 0.00; O -2.97 2.97 1.50; Al -2.99 2.99 -0.31; Al -3.00 3.00 3.31; Ru -4.51 1.47 1.51; Ru -1.47 4.51 1.51; Ru -1.43 1.43 1.47; Ru -4.51 4.51 1.51; Ru 1.45 -1.45 -1.44; Ru -1.45 1.45 -1.47; Ru -1.46 -1.46 -1.45; Ru -1.47 -1.43 1.48; Ru 1.46 1.46 -1.45; Ru 1.43 1.47 1.48; Ru 1.45 -1.45 1.47; Al -0.01 -3.01 0.03; Al 3.01 0.01 0.03; Al 0.00 0.00 -3.01; Al -3.03 -0.01 -0.03; Al 0.01 3.03 -0.03; Al 0.00 0.00 3.04; Al 0.01 2.99 3.03; Al -2.99 -0.01 3.03; Al -5.99 2.99 -0.03; Al -2.99 5.99 -0.03; Al -2.99 5.99 3.04; Al -5.99 2.99 3.04", "run_times": ["a reference's energy against its size, by r²SCAN in VASP, 3 runs (2 to 4 atoms): 88 to 187 s each on 32 vCPUs (AMD EPYC).", "a reference's energy against its size, by PBEsol in VASP (2 atoms): 73 s on 32 vCPUs (AMD EPYC).", "a reference's energy against its size, by RPBE in VASP (2 atoms): 58 s on 32 vCPUs (Intel Xeon).", "a relaxation by r²SCAN at the quick settings, in VASP, 15 runs (108 to 109 atoms): 1,591 to 9,545 s each on 32 vCPUs (AMD EPYC, Intel Xeon).", "the strained host, for its stiffness, by r²SCAN in VASP, 6 runs (2 atoms): 704 to 907 s each on 32 vCPUs (AMD EPYC, Intel Xeon).", "tests of the perfect cell for a distortion and a moment, by r²SCAN in VASP (108 atoms): 12,940 s on 32 vCPUs (AMD EPYC).", "a single point by r²SCAN at the final settings, and on a denser mesh with its density held, in VASP, 9 runs (108 to 109 atoms): 2,257 to 17,515 s each on 32 vCPUs (AMD EPYC, Intel Xeon).", "a search with the learned potential PET-MAD, 9 runs: 33 to 116 s each on 8 vCPUs (AMD EPYC, Intel Xeon).", "a single point by PBEsol at the final settings, in VASP, 6 runs (108 to 109 atoms): 596 to 2,985 s each on 32 vCPUs (AMD EPYC, Intel Xeon).", "a single point by RPBE at the final settings, in VASP, 6 runs (108 to 109 atoms): 707 to 3,175 s each on 32 vCPUs (AMD EPYC, Intel Xeon)."]}